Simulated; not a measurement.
{"property": "how strain changes a point defect's energies", "host": "orthorhombic Si2N2O", "formula": "Si2N2O", "defect": "a vacancy of O paired with a vacancy of Si", "symbol": "v_O–v_Si", "method": "Plane-wave PAW DFT, in a supercell of 160 sites with one k-point away from Γ, Gaussian smearing of 0.01 eV and no symmetry, at 0 K and without vibrations, dispersion or spin–orbit coupling. Each charge starts from its own lowest site, structure and spin, which a search of many sites, rebonded shapes and random moves had found in r²SCAN and HSE06, without strain and with an older build. HSE06 relaxed the atoms to 0.005 eV/Å without strain, and to 0.01 at each strain of the series. DD-r²SCAN and r²SCAN each moved the atoms again, without strain. Each method has its own lattice and elastic constants, and its cutoff's middle is 510 eV in HSE06, 570 eV in DD-r²SCAN and 570 eV in r²SCAN. DD-r²SCAN is a dielectric-dependent global hybrid on r²SCAN, whose 31.1% of exact exchange is the inverse of r²SCAN's optical permittivity. Each relaxed cell was searched for lower electronic states, with an open shell's net spin held. A strained one starts from the unstrained structure and magnetic order, so another form may come lower under strain. Dipoles come from the stress less the perfect supercell's, averaged over the defect's own symmetry. Charged formation energies have Kumagai and Oba's correction, with r²SCAN's static permittivity and its slope in the strain. Their dipoles take the band edge's own slope, in place of the program's estimated offset.", "known_error": "Against measurements, and as a share of their mean size, HSE06 missed the volumes of 12 dopants in Si, Ge, GaAs and diamond by 20% on average, the pressure shifts of 16 levels in Si, Ge, GaAs and InP by 19%, and the traceless dipoles of 6 defects in Si and diamond by 26%, with every clear sign right. Most of those levels' shifts are largely the band's own. No other host was checked, and so no oxide or nitride.", "definitions": "Strain and stress are positive in tension. The conventional cell's a lies along x and its b in the plane of x and y, and tensors are listed as xx, yy, zz, yz, xz and xy. The elastic dipole is minus the formation energy's slope in the strain, with the atoms' chemical potentials fixed. The relaxation volume is that energy's slope in the pressure, where 1 Å³ is 6.24 meV/GPa. It's the crystal's change of volume at a fixed number of sites. An atom's listed neighbours are only its nearest, and may leave out bonds that are over about a tenth longer. So these volumes and the series leave out the new site that a vacancy's atom may take elsewhere, which its formation volume and enthalpy would include. A charged defect's values depend on where its electrons go, and have the Fermi level tied to the valence band's top unless they name the conduction band. Where a strain splits either edge, dipoles and slopes take its mean, while the series takes the highest valence state and the lowest conduction one. Under biaxial strain the crystal is a film on the named plane with a free face, and under uniaxial stress a bar along the named direction with free sides, both by linear elasticity. The values hold only for the printed form and its copies under the host's symmetry. Any form on an unlike site or along an unlike bond wasn't strained, though it can lie close in energy and have slopes of the other sign.", "notes": ["At the charge 0: Another spin lay close in the search, so the spin is uncertain.", "By the search it can also take the charge -4, -3 and +2, at which it wasn't strained.", "All the methods share a supercell and k-point that needn't have the host's symmetry. Where an unpaired electron has nearly equal orbitals to choose from, that can pick one or turn the dipole."], "host_crystal": {"space_group": "Cmc2_1", "a_b_c_Å": {"HSE06": [8.887, 5.506, 4.857], "DD-r²SCAN": [8.832, 5.474, 4.829], "r²SCAN": [8.885, 5.501, 4.856]}, "volume_per_atom_Å3": {"HSE06": 11.88, "DD-r²SCAN": 11.67, "r²SCAN": 11.87}, "bulk_modulus_GPa": {"HSE06": 143, "DD-r²SCAN": 147, "r²SCAN": 134}, "elastic_constants_in_HSE06_GPa": {"C11": 337, "C12": 91, "C13": 59, "C22": 260, "C23": 39, "C33": 337, "C44": 143, "C55": 64, "C66": 80}, "band_gap_eV": {"HSE06": 6.59, "DD-r²SCAN": 8.2, "r²SCAN": 5.63}, "gap_under_pressure_meV_per_GPa": {"HSE06": 57.8, "DD-r²SCAN": 63.2, "r²SCAN": 66.4}, "dipole_to_add_per_unit_charge_for_the_conduction_band_in_HSE06_eV": [11.1, 5.8, 9.1, 0.0, 0.0, 0.0]}, "states": [{"charge": 0, "net_spin_μB": 2, "structure_in_HSE06": {"point_group_within_0.04_Å": "1", "in_words": "A site of Si, which in the perfect crystal has 4 neighbours at a mean 1.70 Å, is empty, with 3 N at 1.74 to 1.90 Å from its middle. A site of O, which in the perfect crystal has 2 neighbours at a mean 1.62 Å, is empty, with 1 Si at 2.11 Å from its middle. The host's other largest moves are Si by 0.49 Å. The largest moments, in μB, are 0.69 on N, 0.67 on N and 0.19 on N.", "nearest_atoms_Å": ["N -1.75 1.07 -0.63", "N -1.09 -1.77 -0.59", "N -1.04 -0.27 2.01", "Si 2.82 -0.26 0.17"]}, "elastic_dipole_eV": {"HSE06": [0.2, 3.0, 4.0, -0.1, 0.4, -1.6], "DD-r²SCAN": [-0.4, 3.4, 4.0, -0.2, 0.5, -2.0], "r²SCAN": [-0.7, 2.6, 3.9, 0.0, 0.2, -1.3]}, "relaxation_volume_Å3": {"HSE06": 3.0, "DD-r²SCAN": 2.9, "r²SCAN": 2.6}, "slopes_of_the_formation_energy": {"meV_per_%_of_biaxial_strain": {"(0 0 1)": {"HSE06": -21, "DD-r²SCAN": -20, "r²SCAN": -10}}, "meV_per_%_of_strain_under_uniaxial_stress": {"[1 0 0]": {"HSE06": 13, "DD-r²SCAN": 20, "r²SCAN": 19}}}}, {"charge": -1, "net_spin_μB": 1, "structure_in_HSE06": {"point_group_within_0.04_Å": "1", "in_words": "A site of Si, which in the perfect crystal has 4 neighbours at a mean 1.70 Å, is empty, with 3 N at 1.79 to 1.88 Å from its middle. A site of O, which in the perfect crystal has 2 neighbours at a mean 1.62 Å, is empty, with 1 Si at 2.09 Å from its middle. The host's other largest moves are Si by 0.47 Å. The largest moments, in μB, are 0.68 on N.", "nearest_atoms_Å": ["N -1.01 -1.80 -0.57", "N -1.81 1.14 -0.61", "N -1.00 -0.26 1.99", "Si 2.83 -0.26 0.17"]}, "elastic_dipole_eV": {"HSE06": [3.7, 9.5, 3.1, -0.1, 0.1, -1.6], "DD-r²SCAN": [3.4, 9.6, 3.4, 0.2, 0.0, -1.8], "r²SCAN": [3.1, 9.2, 2.9, -0.4, 0.2, -1.7]}, "relaxation_volume_Å3": {"HSE06": 6.6, "DD-r²SCAN": 6.5, "r²SCAN": 6.7}, "relaxation_volume_with_the_Fermi_level_at_the_conduction_band_Å3": {"HSE06": -2.7, "DD-r²SCAN": -3.6, "r²SCAN": -3.9}, "slopes_of_the_formation_energy": {"meV_per_%_of_biaxial_strain": {"(0 0 1)": {"HSE06": -123, "DD-r²SCAN": -120, "r²SCAN": -116}}, "meV_per_%_of_strain_under_uniaxial_stress": {"[1 0 0]": {"HSE06": -2, "DD-r²SCAN": 2, "r²SCAN": 1}}}}, {"charge": -2, "net_spin_μB": 0, "structure_in_HSE06": {"point_group_within_0.1_Å": "1", "in_words": "A site of Si, which in the perfect crystal has 4 neighbours at a mean 1.70 Å, is empty, with 3 N at 1.82 to 1.91 Å from its middle. A site of O, which in the perfect crystal has 2 neighbours at a mean 1.62 Å, is empty, with 1 Si at 2.06 Å from its middle. The host's other largest moves are Si by 0.43 Å and N by 0.33 Å.", "nearest_atoms_Å": ["N -0.99 -1.82 -0.62", "N -1.81 1.15 -0.65", "N -0.93 -0.24 2.03", "Si 2.79 -0.26 0.17"]}, "elastic_dipole_eV": {"HSE06": [5.5, 10.6, 12.7, 0.0, 0.3, -2.0], "DD-r²SCAN": [5.3, 10.6, 12.8, 0.0, 0.4, -2.3], "r²SCAN": [4.9, 10.8, 13.0, 0.0, 0.5, -2.2]}, "relaxation_volume_Å3": {"HSE06": 11.2, "DD-r²SCAN": 10.9, "r²SCAN": 11.9}, "relaxation_volume_with_the_Fermi_level_at_the_conduction_band_Å3": {"HSE06": -7.4, "DD-r²SCAN": -9.3, "r²SCAN": -9.4}, "slopes_of_the_formation_energy": {"meV_per_%_of_biaxial_strain": {"(0 0 1)": {"HSE06": -124, "DD-r²SCAN": -125, "r²SCAN": -126}}, "meV_per_%_of_strain_under_uniaxial_stress": {"[1 0 0]": {"HSE06": -2, "DD-r²SCAN": -2, "r²SCAN": 0}}}}], "levels": [{"transition": "(0/-1)", "above_the_valence_band_eV": {"HSE06": 2.29, "DD-r²SCAN": 3.29, "r²SCAN": 1.72}, "growth_of_its_distance_from_the_valence_band_meV_per_GPa": {"HSE06": 23, "DD-r²SCAN": 23, "r²SCAN": 26}, "growth_of_its_distance_from_the_conduction_band_meV_per_GPa": {"HSE06": 35, "DD-r²SCAN": 41, "r²SCAN": 40}}, {"transition": "(-1/-2)", "above_the_valence_band_eV": {"HSE06": 3.08, "DD-r²SCAN": 4.13, "r²SCAN": 2.52}, "growth_of_its_distance_from_the_valence_band_meV_per_GPa": {"HSE06": 29, "DD-r²SCAN": 27, "r²SCAN": 33}, "growth_of_its_distance_from_the_conduction_band_meV_per_GPa": {"HSE06": 29, "DD-r²SCAN": 36, "r²SCAN": 34}}], "agreement_of_the_methods": "Each of the defect's volumes and slopes has 3 methods. Of the 13 that aren't close to zero, they agree on every sign, and their range is a median 13% of the largest size. They agree on the order of the charges' volumes.", "series_in_HSE06": {"hydrostatic_pressure": {"volume_change_%": [-1.5, 0.0, 1.5], "pressure_GPa": [2.08, 0.0, -2.21], "band_gap_eV": [6.716, 6.587, 6.467], "charge_0": {"change_in_formation_energy_meV": [25, 0, -55], "mean_distance_from_an_empty_site_of_Si_to_its_neighbours_Å": [1.778, 1.804, 1.834], "mean_distance_from_an_empty_site_of_O_to_its_neighbours_Å": [2.078, 2.108, 2.14]}, "charge_-1": {"change_in_formation_energy_meV": [75, 0, -100], "mean_distance_from_an_empty_site_of_Si_to_its_neighbours_Å": [1.812, 1.83, 1.853], "mean_distance_from_an_empty_site_of_O_to_its_neighbours_Å": [2.056, 2.088, 2.123]}, "charge_-2": {"change_in_formation_energy_meV": [137, 0, -155], "mean_distance_from_an_empty_site_of_Si_to_its_neighbours_Å": [1.849, 1.861, 1.876], "mean_distance_from_an_empty_site_of_O_to_its_neighbours_Å": [2.017, 2.055, 2.093]}, "(0/-1)_above_the_valence_band_eV": [2.341, 2.291, 2.247], "(-1/-2)_above_the_valence_band_eV": [3.144, 3.082, 3.027]}, "biaxial_strain_on_(0 0 1)": {"strain_%": [-2.0, -1.0, 0.0, 1.0, 2.0], "stress_GPa": [-6.86, -3.59, 0.0, 3.87, 7.85], "volume_change_per_unit_strain": 1.71, "band_gap_eV": [6.892, 6.735, 6.587, 6.447, 6.306], "rise_of_the_valence_top_beyond_its_mean_slope_meV": [-27, -7, 0, -6, -22], "charge_0": {"change_in_formation_energy_meV": [-116, -21, 0, -66, -220], "mean_distance_from_an_empty_site_of_Si_to_its_neighbours_Å": [1.757, 1.778, 1.804, 1.836, 1.871], "mean_distance_from_an_empty_site_of_O_to_its_neighbours_Å": [1.988, 2.046, 2.108, 2.174, 2.237]}, "charge_-1": {"change_in_formation_energy_meV": [131, 92, 0, -157, -385], "mean_distance_from_an_empty_site_of_Si_to_its_neighbours_Å": [1.808, 1.817, 1.83, 1.85, 1.876], "mean_distance_from_an_empty_site_of_O_to_its_neighbours_Å": [1.957, 2.02, 2.088, 2.158, 2.226]}, "charge_-2": {"change_in_formation_energy_meV": [154, 97, 0, -153, -375], "mean_distance_from_an_empty_site_of_Si_to_its_neighbours_Å": [1.838, 1.848, 1.861, 1.88, 1.905], "mean_distance_from_an_empty_site_of_O_to_its_neighbours_Å": [1.912, 1.979, 2.055, 2.13, 2.2]}, "(0/-1)_above_the_valence_band_eV": [2.538, 2.404, 2.291, 2.2, 2.127], "(-1/-2)_above_the_valence_band_eV": [3.105, 3.088, 3.082, 3.086, 3.092]}, "uniaxial_stress_along_[1 0 0]": {"strain_%": [-1.0, 0.0, 1.0], "stress_GPa": [-2.97, 0.0, 3.0], "volume_change_per_unit_strain": 0.53, "band_gap_eV": [6.659, 6.587, 6.501], "charge_0": {"change_in_formation_energy_meV": [-29, 0, -1], "mean_distance_from_an_empty_site_of_Si_to_its_neighbours_Å": [1.797, 1.804, 1.812], "mean_distance_from_an_empty_site_of_O_to_its_neighbours_Å": [2.064, 2.108, 2.151]}, "charge_-1": {"change_in_formation_energy_meV": [-15, 0, -17], "mean_distance_from_an_empty_site_of_Si_to_its_neighbours_Å": [1.823, 1.83, 1.838], "mean_distance_from_an_empty_site_of_O_to_its_neighbours_Å": [2.041, 2.088, 2.134]}, "charge_-2": {"change_in_formation_energy_meV": [-17, 0, -19], "mean_distance_from_an_empty_site_of_Si_to_its_neighbours_Å": [1.855, 1.861, 1.868], "mean_distance_from_an_empty_site_of_O_to_its_neighbours_Å": [2.003, 2.055, 2.103]}, "(0/-1)_above_the_valence_band_eV": [2.305, 2.291, 2.275], "(-1/-2)_above_the_valence_band_eV": [3.08, 3.082, 3.081]}}, "run_times": ["HSE06 relaxation and search for lower states of the perfect supercell, in the DFT code (160 atoms): 24 s on one H200.", "HSE06 relaxation and search for lower states, in the DFT code, 3 runs (158 atoms): 28 to 32 s each on one H100.", "HSE06 relaxations and searches for lower states under strain of the perfect supercell, in the DFT code, 3 runs (160 atoms): 44 to 80 s each on one H200.", "HSE06 relaxations and searches for lower states under strain, in the DFT code, 3 runs (158 atoms): 141 to 208 s each on one H100.", "DD-r²SCAN relaxation and search for lower states of the perfect supercell, in the DFT code (160 atoms): 47 s on one H200.", "DD-r²SCAN relaxation and search for lower states, in the DFT code, 3 runs (158 atoms): 34 to 56 s each on one H100.", "r²SCAN relaxation and search for lower states of the perfect supercell, in the DFT code (160 atoms): 101 s on 8 vCPUs (AMD EPYC).", "r²SCAN relaxation and search for lower states, in the DFT code, 3 runs (158 atoms): 133 to 260 s each on 8 vCPUs (AMD EPYC 9755)."]}